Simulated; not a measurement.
{"series": "Defects on a site of P in zinc-blende GaP, at the charge 0", "what_changes": "the guest", "about": "These values are gathered from the members' own records, and the series may have further members that aren't given here. A pair of members is compared in the methods that have both. The methods disagree on it if two put it in opposite orders, each by more than any stated margin, and it's otherwise too close to tell if one is within that margin. Signs are counted likewise. A percentage is null where the mean size is within the margin. Agreement between methods doesn't show that they're right.", "quantities": [{"quantity": "the relaxation volume, in Å³", "methods_and_checks": ["Plane-wave PAW DFT, from supercells' stresses, with each method on its own lattice. Against measurements, and as a share of their mean size, HSE06 missed the volumes of 12 dopants in Si, Ge, GaAs and diamond by 20% on average, the pressure shifts of 16 levels in Si, Ge, GaAs and InP by 19%, and the traceless dipoles of 6 defects in Si and diamond by 26%, with every clear sign right. Most of those levels' shifts are largely the band's own. No other host was checked, and so no oxide or nitride."], "members": [{"member": "Cl on a site of P", "HSE06": 4.9, "DD-r²SCAN": 4.9, "r²SCAN": 5.2}, {"member": "Ga on a site of P", "HSE06": 9.0, "DD-r²SCAN": 8.2, "r²SCAN": 7.9}, {"member": "Ge on a site of P", "HSE06": 6.8, "DD-r²SCAN": 6.2, "r²SCAN": 5.9}, {"member": "N on a site of P", "HSE06": -22.6, "DD-r²SCAN": -21.9, "r²SCAN": -21.8}, {"member": "O on a site of P", "HSE06": -12.7, "DD-r²SCAN": -12.4, "r²SCAN": -12.4}, {"member": "Si on a site of P", "HSE06": 4.6, "DD-r²SCAN": 4.2, "r²SCAN": 4.0}, {"member": "Sn on a site of P", "HSE06": 15.8, "DD-r²SCAN": 15.5, "r²SCAN": 15.6}], "agreement": {"margin": 0.7, "all methods": {"on_each_member's_sign": {"agree": 7, "disagree": 0}, "on_each_pair's_order": {"agree": 19, "disagree": 0, "too_close_to_tell": 2}}, "DD-r²SCAN against HSE06": {"on_each_member's_sign": {"agree": 7, "disagree": 0}, "on_each_pair's_order": {"agree": 20, "disagree": 0, "too_close_to_tell": 1}, "mean_difference": -0.157, "mean_absolute_difference_as_percent_of_the_mean_size": 4.1, "mean_absolute_difference_in_changes_between_members_as_percent_of_their_mean_size": 4.2}, "r²SCAN against HSE06": {"on_each_member's_sign": {"agree": 7, "disagree": 0}, "on_each_pair's_order": {"agree": 19, "disagree": 0, "too_close_to_tell": 2}, "mean_difference": -0.2, "mean_absolute_difference_as_percent_of_the_mean_size": 5.5, "mean_absolute_difference_in_changes_between_members_as_percent_of_their_mean_size": 5.6}}}]}